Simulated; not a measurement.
{"formula": "SrPtGa3", "space_group": "Cmcm", "property": "orbital make-up of the electronic states", "method": {"name": "r²SCAN, with Löwdin's projections of the states", "program": "our DFT code", "known_error": "In our tests on 61 crystals, our DFT code and VASP agreed within 0.05 eV on a centre and 1 point on a share nine times in ten, but another choice of orbitals often changes a share by 10 to 60% of itself, and typically moves a centre by 0.1 eV, or by 0.3 for an early metal's d and 0.7 for a metal's p."}, "notes": ["Our DFT code projects the states on free atoms' orbitals, made orthogonal by Löwdin's method, and our own script averages over energy, so counts and shares are approximate.", "A shell's centre is the mean energy of the middle 80% of its filled states, over all its element's atoms, and its marks are the means around their 10% and 90% points. Its count includes its share of the bonds, so a formally empty shell has one too.", "Energies are from the Fermi level, and states are counted down to −12 eV, or −17 for Ga 4s and Ga 4p. A shell may have gaps between its marks, so its centre is a mean and needn't be a level. Weight in a distant band can pull a mark far out, and the centre too.", "Densities of states are of both spins, and are converged to about 5%, except beside narrow peaks and in dips. Those at the Fermi level are averaged over about 0.1 eV, so beside a steep edge they take in its tail.", "The rest of the states lies in shells that aren't named, such as most elements' outer s, or in no orbital, as between the atoms. Most metals' empty p shells aren't projected on, so their neighbours' counts and shares take in part of that weight.", "The empty d shell of Sr is projected on for the shares, and not for the counts.", "The d shell of Sr is wide enough to take in part of the neighbours' states, so its weight at the Fermi level can be too high.", "These states are calculated without spin–orbit coupling, which would split Pt 5d."], "caution": "The crystal's structure or ground state is in some doubt; see the notes after the results.", "values": {"filled_shells": {"Pt 5d": {"electrons_per_atom": 9.1, "centre_eV": -3.52, "lower_mark_eV": -5.1, "upper_mark_eV": -2.1}, "Ga 4s": {"electrons_per_atom": 1.2, "centre_eV": -6.38, "lower_mark_eV": -9.6, "upper_mark_eV": -1.8}, "Ga 4p": {"electrons_per_atom": 2.3, "centre_eV": -3.19, "lower_mark_eV": -7.7, "upper_mark_eV": -0.6}}, "states_at_the_fermi_level_per_eV_per_atom": 0.26, "mean_states_per_eV_per_atom_in_ranges_from_the_fermi_level": {"−1.5 to 0 eV": 0.41, "−0.3 to 0 eV": 0.28, "0 to 0.3 eV": 0.28, "0 to 1.5 eV": 0.32}, "shares_at_the_fermi_level_percent": {"Ga 4p": 51, "Sr 4d": 19, "Pt 5d": 15, "Ga 4s": 8, "the rest": 6}, "states_at_the_fermi_level_per_eV_per_atom_of_its_element": {"Sr 4d": 0.25, "Pt 5d": 0.19, "Ga 4s": 0.034, "Ga 4p": 0.22}}, "structure": {"cell": {"a": 6.35, "b": 10.452, "c": 6.064}, "sites": [["Sr", "4c", 0, 0.2389, 0.25], ["Pt", "4c", 0, 0.8932, 0.25], ["Ga", "4c", 0, 0.6552, 0.25], ["Ga", "8e", 0.2702, 0, 0]], "relaxed_in": "r²SCAN", "starting_structure": "a guess, made by putting other elements into another crystal's structure, and relaxing or resizing it with learned potentials"}, "ground_state": {"method": "r²SCAN", "program": "our DFT code", "energy_above_hull_meV_per_atom": 0, "magnetic_order": "none"}, "notes_on_the_results": {"notes": ["Within 1.5 eV of the Fermi level the density of states, per eV and atom and averaged over about 0.1 eV, is highest (0.50) at −0.90 eV. Within 1.5 eV of the Fermi level it is lowest (0.26) at the Fermi level.", "The remaining notes are on the crystal's structure and ground state.", "Learned potentials relaxed some other structures of this formula and put them higher, and DFT didn't calculate them, so one may still be lower."]}, "run_times": {"this_property": ["Our DFT code, r²SCAN single point with density of states, 2 runs (10 atoms, 294 k-points, 1,584-point k-mesh for the density of states): 29 to 34 s each on 16 vCPUs (AMD EPYC).", "Of these, the runs added for the analysis of the shells (methods run: r²SCAN) used 9.1 vCPU-minutes.", "Of these, the runs added for the analysis of the Fermi level (methods run: r²SCAN) used 7.7 vCPU-minutes.", "A calculation may also rest on runs that weren't added for it."]}}